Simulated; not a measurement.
{"formula": "FrNd(SO4)2", "space_group": "P-3", "property": "effective masses", "method": {"name": "r²SCAN without spin–orbit coupling or phonons, as the bare bands' conductivity masses, averaged over each edge's carriers at 300 K", "program": "Our DFT code and BoltzTraP2 26.3.1"}, "notes": ["A carrier's mass is the harmonic mean over directions.", "The distance to the next band is the least at one k-point, among the states within 0.1 eV of the edge.", "Spin–orbit coupling on its heavy atoms can change the masses markedly.", "Real 4f levels, which are left out, can lie within the gap, and then take the place of a band edge.", "The remaining notes are on the crystal's structure and ground state.", "Nearly all the compounds of Fr from which the hull is built are copies of like elements' compounds, so a missing competing phase is likelier than usual.", "Nd is calculated as trivalent, with its 4f electrons held in the core, so their moment and levels are left out. Its PAW file is pslibrary's, regenerated with an added f projector that was set by agreement with VASP.", "The gap in r²SCAN is usually too narrow, but the 4f levels that are left out, above all Pr's and Tb's, can really lie inside a wide gap, and make the real one narrower still.", "The ground state's values with spin–orbit coupling are our DFT code's without it, plus the changes that VASP finds in r²SCAN, since our DFT code can't add it with our PAW files that hold 4f electrons in the core."], "caution": "Some of these results are doubtful; see the notes after them.", "structure": {"cell": {"a": 5.459, "c": 8.984}, "sites": [["Fr", "1a", 0, 0, 0], ["Nd", "1b", 0, 0, 0.5], ["S", "2d", "1/3", "2/3", 0.2814], ["O", "2d", "1/3", "2/3", 0.12], ["O", "6g", 0.1201, 0.3843, 0.3404]], "relaxed_in": "r²SCAN", "starting_structure": "a guess, made by putting other elements into another crystal's structure, with its cell estimated from like compounds, by learned potentials and a fit to DFT's volumes"}, "values": {"electron_mass_mₑ": 1.9, "electron_masses_by_direction_mₑ": {"in the ab plane": 1.6, "along c": 3.2}, "electron_density_of_states_mass_mₑ": 1.8, "effective_density_of_conduction_states_at_300_K_per_cm3": 5.9e+19, "conduction_bottom_at": "Γ", "distance_to_the_next_conduction_band_eV": 0.18, "hole_mass_mₑ": 9.2, "hole_masses_by_direction_mₑ": {"in the ab plane": 7.8, "along c": 14}, "hole_density_of_states_mass_mₑ": 15, "effective_density_of_valence_states_at_300_K_per_cm3": 1.5e+21, "valence_top_at": "Γ", "distance_to_the_next_valence_band_eV": 0.0}, "ground_state": {"method": "r²SCAN", "program": "our DFT code", "energy_above_hull_meV_per_atom": 2, "magnetic_order_without_4f_moments": "none"}, "notes_on_the_results": {"notes": ["Two bands meet at the valence top, to within 5 meV."], "on_the_method": {"known_error": "We have no test on bands as narrow as its holes', whose masses depend strongly on the functional, and whose real carriers often hop as small polarons."}}, "run_times": {"this_property": ["Our DFT code, r²SCAN single point with band energies, 2 runs (12 atoms, 48 k-points): 14 s (bands at 1 k-point) and 22 s (bands at 52 k-points) on 4 vCPUs (Intel Xeon).", "Our DFT code, r²SCAN single point with band energies, 4 runs (12 atoms, 48 k-points): from 9 s (bands at 79 k-points) to 47 s (bands at 320 k-points) on 16 vCPUs (Intel Xeon), summing to 1.8 min.", "BoltzTraP2, band interpolation and Boltzmann transport (12 atoms, 10 bands, 390 irreducible k-points): 6 s on 4 vCPUs (AMD EPYC).", "Together these used 32 vCPU-minutes."]}}